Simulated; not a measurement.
{"formula": "RaSrCuO3", "space_group": "C2/m", "property": "effective masses", "method": {"name": "r²SCAN without spin–orbit coupling or phonons, as the bare bands' conductivity masses, averaged over each edge's carriers at 300 K", "program": "The DFT code and BoltzTraP2 26.3.1", "known_error": "We have no test on magnets, whose masses depend strongly on the functional."}, "notes": ["A carrier's mass is the harmonic mean over directions.", "The distance to the next band is the least at one k-point, among the states within 0.1 eV of the edge.", "The moments are held in their order, which a real crystal may have lost at 300 K. Another order, even of nearly the same energy, can halve or double a heavy mass.", "Values are capped at 50 mₑ. A heavier mass is only rough, and the interpolation's noise can make it far too light.", "The remaining notes are on the crystal's structure and ground state.", "Nearly all the compounds of Ra from which the hull is built are copies of like elements' compounds, so a missing competing phase is likelier than usual.", "r²SCAN can choose the wrong magnetic order, or give one to a crystal that really has none."], "caution": "Some of these results are doubtful; see the notes after them.", "structure": {"cell": {"a": 13.46, "b": 4.033, "c": 7.516, "beta": 105.79}, "sites": [["Ra", "4i", 0.1448, 0, 0.0765], ["Sr", "4i", 0.1462, 0, 0.569], ["Cu", "4i", 0.5012, 0, 0.2771], ["O", "4i", -0.0006, 0, 0.7235], ["O", "4i", 0.3524, 0, 0.1992], ["O", "4i", 0.3481, 0, 0.6561]], "relaxed_in": "r²SCAN", "starting_structure": "a guess, made by putting other elements into another crystal's structure, with its cell estimated from like compounds, by learned potentials and a fit to DFT's volumes"}, "values": {"electron_mass_mₑ": 1.5, "electron_masses_by_direction_mₑ": {"along b": 0.53, "at 9° from the normal to the bc plane": 13, "at 9° from c": "over 50"}, "electron_density_of_states_mass_mₑ": 6.8, "effective_density_of_conduction_states_at_300_K_per_cm3": 4.5e+20, "distance_to_the_next_conduction_band_of_its_spin_eV": 0.0, "hole_mass_mₑ": 0.77, "hole_masses_by_direction_mₑ": {"along b": 0.26, "at 17° from the normal to the bc plane": 12, "at 17° from c": "over 50"}, "hole_density_of_states_mass_mₑ": 5.2, "effective_density_of_valence_states_at_300_K_per_cm3": 3e+20, "distance_to_the_next_valence_band_of_its_spin_eV": 0.0}, "ground_state": {"method": "r²SCAN", "program": "dft", "energy_above_hull_meV_per_atom": 16, "magnetic_order": "antiferromagnetic"}, "notes_on_the_results": {"notes": ["Electrons: 0.53 mₑ along b, 13.2 at 9° from the normal to the bc plane and 220 at 9° from c, with a harmonic mean of 1.53. Their density-of-states mass, with all bands and valleys, is 6.81 mₑ. At the edge's own wavevector, the next band of its spin lies 0.08 eV higher. Among the states within 0.1 eV of the edge, that vertical distance falls to zero.", "Holes: 0.26 mₑ along b, 12.5 at 17° from the normal to the bc plane and 160 at 17° from c, with a harmonic mean of 0.77. Their density-of-states mass, with all bands and valleys, is 5.24 mₑ. At the edge's own wavevector, the next band of its spin lies 0.09 eV lower. Among the states within 0.1 eV of the edge, that vertical distance falls to zero.", "HSE06 puts a band edge in another valley, so the masses may differ from these.", "The gap of these bands, 1.04 eV, is well under HSE06's, 2.65, but HSE06 can overstate the gaps of such compounds, so either may be the nearer.", "The magnetic cell is twice as large as the crystal's primitive cell. That folds the bands, so the next band can be the same one, brought from another wavevector.", "The remaining notes are on the crystal's structure and ground state.", "Without a U, the gap in r²SCAN of a compound with moments on an open d shell can be several times too narrow."]}, "run_times": {"this_property": ["r²SCAN single point with band energies, 5 runs (24 atoms, 120 k-points, spin-polarised): from 2.5 min to 11 min (both of those: bands at 320 k-points) on 16 vCPUs, summing to 36 min.", "BoltzTraP2, band interpolation and Boltzmann transport (24 atoms, 10 bands, 604 irreducible k-points): 8 s on 4 vCPUs (AMD EPYC).", "Together these used 9.7 vCPU-hours."]}}